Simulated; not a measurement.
{"title": "Diffusion of Li through V₂N, as an interstitial", "series": ["Guests in V₂N, between the sites", "Li in conducting nitrides, between the sites"], "method": "Plane-wave PAW DFT in our DFT code, in a neutral periodic cell of the ideal crystal, of fixed size, at 0 K, with no zero-point energy or spin–orbit coupling. The learned potential PET-MAD-S 1.6 proposed starting structures, and gives none of the values. r²SCAN relaxed them with quicker settings: a 2×2×2 k-mesh, a smearing of 0.2 eV, coarser grids, larger cores for a host's late metals, and plane waves that fade out around 390 eV. r²SCAN's energies are single points at those structures, on a 6×6×6 mesh (interpolated from a coarser one) with that cutoff at 510 eV and a search for lower electronic and magnetic states, and are extrapolated from a smearing of 0.1 eV to none. PBEsol, RPBE and optB86b-vdW gave single points on the coarse mesh, with spin only where r²SCAN has moments and with those structures stretched to each one's own lattice, and take r²SCAN's correction for the mesh.", "search": "The potential found 14 forms and tried 37 paths between them. r²SCAN then made 15 relaxations, screened the saddles that could matter by single points, and made 5 climbing-image elastic bands, from bent starts. No saddle's vibrations were calculated. The search lets the guest push out a host atom that stays near, but adds no other defect to the ideal crystal. This is diffusion through the perfect lattice, while in a real film grain boundaries are often much faster.", "definitions": "The migration barrier is the highest saddle of the lowest path found on which the guest can travel without end, over the defect's lowest form. The highest saddle over the guest's own element is the solution energy plus the barrier. The guest comes from body-centred cubic Li. A relaxation volume is by how much the defect would swell the crystal at a fixed shape (which the bulk modulus also assumes), and directions are on the conventional cell's three axes.", "known_errors": "Interstitials' barriers in compounds haven't been checked against measurements. In tests, a final mesh 1.6 times as dense moved 9 barriers by 0.01 eV on average (0.4% of their size, and 0.03 eV at most), and 21 vacancies' formation energies by 0.03 eV on average (1.4% of their size, and 0.13 eV at most). Cells of twice the size moved 14 barriers by 0.09 eV on average (3.0% of their size, and 0.39 eV at most), and 12 vacancies' formation energies by 0.07 eV on average (2.3% of their size, and 0.29 eV at most). VASP in our DFT code's place moved 7 barriers by 0.01 eV on average (0.3% of their size, and 0.02 eV at most), and 4 vacancies' formation energies by 0.01 eV on average (0.3% of their size, and 0.02 eV at most). The search can miss a lower path or form. Of 53 routes that a test searched again, twice as hard and with other potentials, 4 ended with a saddle or a resting form over 0.1 eV lower, and 2 with one that much higher, by up to 23% of the barrier. ", "host": {"name": "V₂N", "structure": "ε-Fe₂N type, a hexagonal metal with half its octahedral holes filled", "space_group": "P-31m (162)", "r²SCAN lattice constants, Å": [4.876, 4.876, 4.515], "r²SCAN bulk modulus, GPa": 287, "supercell": "108 sites, at least 10.75 Å from their images", "formation energy, eV per atom": {"r²SCAN": -1.1, "PBEsol": -1.12, "RPBE": -0.85, "optB86b-vdW": -1.1}, "r²SCAN mean Bader charges, e": {"V": 0.89, "N": -1.79}, "r²SCAN chemical potentials, in eV from the pure elements'": {"V-rich": {"V": 0.0, "N": -3.29}, "N-rich": {"V": -1.64, "N": 0.0}}}, "values": {"migration barrier, eV": {"r²SCAN": 0.98, "PBEsol": 1.14, "RPBE": 0.96, "optB86b-vdW": 1.09}, "solution energy, eV": {"r²SCAN": 3.85, "PBEsol": 3.77, "RPBE": 3.79, "optB86b-vdW": 3.63}, "highest saddle over the guest's own element, eV": {"r²SCAN": 4.82, "PBEsol": 4.9, "RPBE": 4.75, "optB86b-vdW": 4.72}, "directions": "That barrier is for travel in all three dimensions.", "agreement": "r²SCAN, PBEsol, RPBE and optB86b-vdW put the migration barrier from 0.96 to 1.14 eV, a spread of 18% of r²SCAN's value."}, "rates": {"about": "Each is log₁₀ of a rate in s⁻¹, as ν exp(−E/kT) with that functional's energy. ν is 7.4 THz, the frequency in a sine-shaped well of the limiting hop's r²SCAN height, length and mass. That leaves out the entropy and the number of equivalent hops, which can add two or more decades, and an error of 0.1 eV is 0.75 decades at 400 °C.", "one interstitial's passages over the highest saddle": {"100 °C": {"r²SCAN": -0.3, "PBEsol": -2.5, "RPBE": -0.1, "optB86b-vdW": -1.8}, "400 °C": {"r²SCAN": 5.6, "PBEsol": 4.4, "RPBE": 5.7, "optB86b-vdW": 4.7}, "800 °C": {"r²SCAN": 8.3, "PBEsol": 7.5, "RPBE": 8.4, "optB86b-vdW": 7.8}}}, "the lowest form, in r²SCAN": {"form": "The guest lies off the sites, 2.0 Å from the nearest.", "guest's nearest atoms' distances, Å": {"V": [2.17, 2.17, 2.17, 2.18, 2.18, 2.18], "N": [2.17, 2.19]}, "guest's Bader charge, e": 0.74, "guest's Bader volume, Å³": 2.4, "guest's moment, μB": 0.0, "relaxation volume, Å³": 5.5, "atoms around the guest (x y z from it, Å)": "V -0.89 -1.55 -1.22; V -0.89 1.55 -1.22; N 0.00 0.00 -2.17; V 1.79 0.00 -1.22; V 0.89 -1.54 1.25; V -1.78 0.00 1.25; V 0.89 1.55 1.24; N 0.00 0.00 2.19; N -2.46 -1.42 0.01; N 0.00 -2.84 0.01; N -2.46 1.42 0.01; N 2.46 -1.42 0.01; N 0.00 2.84 0.01; N 2.46 1.42 0.01; V 1.62 -2.81 -1.13; V -3.24 0.00 -1.13; V 1.62 2.81 -1.13; V -1.62 -2.81 1.15; V -1.62 2.81 1.15; V 3.25 0.00 1.15"}, "the highest saddle, in r²SCAN": {"on a hop in which": "the guest moves 3.61 Å", "guest's nearest atoms' distances, Å": {"N": [1.89, 1.97, 2.13], "V": [1.99, 2.08, 2.19, 2.22]}, "guest's Bader charge, e": 0.79, "guest's Bader volume, Å³": 2.4, "guest's moment, μB": 0.0, "relaxation volume, Å³": 8.7, "atoms around the guest (x y z from it, Å)": "N 0.80 1.00 -1.39; N 0.75 -1.66 0.73; V -1.14 1.50 -0.64; V 2.03 -0.41 -0.22; N -1.58 -0.35 -1.38; V 0.05 -0.46 2.14; V -0.97 -1.98 -0.26; V -0.01 -0.32 -2.60; V 1.57 2.43 -0.31; V -0.01 2.43 1.86; N -1.70 2.57 0.84; V -2.43 1.04 1.86; V -3.24 -0.33 -0.32; V 2.44 1.07 1.92; N 0.80 1.07 3.07"}, "path": {"about": "Energies here are r²SCAN's with the quicker settings, over form A, which is the lowest with the final ones. These hops can be repeated without end, and each round advances the guest by 2.44 Å along [1 0 0] on average.", "forms": {"A": {"energy, eV": 0.0, "form": "The guest lies off the sites, 2.0 Å from the nearest."}, "B": {"energy, eV": 0.28, "form": "The guest lies off the sites, 1.96 Å from the nearest."}}, "hops": [{"from": "A", "to": "B", "in which": "the guest moves 3.61 Å", "top, eV": 1.02}, {"from": "B", "to": "A", "in which": "the guest moves 3.61 Å", "top, eV": 1.02}]}, "run_times": ["r²SCAN relaxation of the perfect supercell, in our DFT code (108 atoms): 55 s on 16 vCPUs (AMD EPYC).", "r²SCAN single points at the full cutoff, on the fine mesh with a search for lower electronic states, and on the coarse mesh, in our DFT code (108 atoms): 657 s on 16 vCPUs (AMD EPYC).", "single points in PBEsol, RPBE, optB86b-vdW, in our DFT code (108 atoms): 103 s on 8 vCPUs (AMD EPYC).", "relaxations of a reference crystal or molecule in each functional, in our DFT code, 8 runs (1 to 9 atoms): 4 to 49 s each on 8 vCPUs (AMD EPYC).", "a search for forms and paths with the learned potential PET-MAD-S 1.6, which only proposes structures (109 atoms): 1,013 s on 8 vCPUs (AMD EPYC).", "a stretch of the search for the lowest path, which is many r²SCAN relaxations and elastic bands, in our DFT code (109 atoms): 211 s on one H100.", "r²SCAN single points at the full cutoff, on the fine mesh with a search for lower electronic states, and on the coarse mesh, in our DFT code, 2 runs (109 atoms): 36 to 41 s each on one H100.", "single points in PBEsol, RPBE, optB86b-vdW, in our DFT code (109 atoms): 14 s on one H100."]}